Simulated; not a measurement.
{"material": "Pnma La₂TiO₅(001) on F-43m AlSb(110)", "family": "junctions of semiconductors and insulators", "design": {"substrate": "AlSb", "film": "La2TiO5", "fit": 1}, "method": "One abrupt interface between two stoichiometric slabs in vacuum, at 0 K, with the film strained to the substrate. Indices are on the axes of each space group's standard setting. Each crystal was relaxed beforehand in r²SCAN+rVV10 in VASP. The learned potential PET-MAD ranked its faces and endings, and with D3 chose the arrangement, and but for magnetic metals and some other magnets set the film's thinning and inner displacements and each slab's far face, which DFT holds as they are. r²SCAN+rVV10 in our DFT code (PAW, 480 eV, dipole correction) relaxed up to 6 Å on each side of the interface, and the same atoms of each slab alone, for up to three pairs of endings. The values are those of the pair with the highest work of separation less the cost of its two cuts, which is the potential's less what the bare slabs gain in DFT. Band edges are those of the unstrained bulk crystals in HSE06, plus any spin–orbit shift from r²SCAN in VASP, lined up by the atoms' potentials in each slab's middle, and followed to the interface along any field there.", "check_against_measurements": {"summary": "The valence offsets were compared with published measurements on 103 pairs, whatever face was measured, and the conduction offsets on 40, many of them derived from measured gaps. They were 0.91 and 0.93 eV off (root mean square). Half of the valence offsets were within 0.38 eV, but 19 missed by over 1 eV, and the worst by 3.9 eV. Sorted afterwards, those with a face that is said to be made neutral by a partly filled plane, or with a warning of a field, did no better than predicting no change, and those with a gap of over 6 eV were about 1.2 eV off. The work and the dipole are unchecked. About a fifth of the library was added after this comparison: most of its magnets, ordered alloys and semimetals, every crystal of over 24 atoms, and those with Pr, Nd or a noble gas.", "properties": {"valence offset": {"bar": "missed, with a mean error in a change of 0.92 eV, against a bar of 0.35 and 1.76 for predicting no change", "least_change_taken_as_resolved": "0.95 eV"}, "conduction offset": {"bar": "missed, with a mean error in a change of 0.70 eV, against a bar of 0.35 and 1.42 for predicting no change", "least_change_taken_as_resolved": "0.95 eV"}}}, "known_limit": "Our DFT code often warns that a k-mesh, which is shifted off Γ, lacks the crystal's symmetry. For 107 bulk crystals with that warning, the HSE06 gaps were within 0.1 eV of VASP's. Its effect on the slabs is untested.", "warnings": ["Only those faces of La₂TiO₅ that have small cells were tried, so it may have one of lower energy.", "Nothing tests how far the two crystals would react in time, or whether this interface could be grown. Other faces, endings or oxygen contents can give very different values."], "substrate": {"formula": "AlSb", "space_group": "F-43m", "lattice_lengths_A": [6.165, 6.165, 6.165], "face": "(110)", "cells_in_the_ending": 1, "outer_planes_before_relaxing": "AlSb, AlSb at 2.2 Å", "on_the_relaxed_bare_face": "each element's outermost atom lies at a depth of 0.0 Å for Sb and 0.8 Å for Al", "hse06_gap_eV": 1.55, "r2scan_rvv10_gap_without_spin_orbit_coupling_eV": 1.45, "spin_orbit_coupling_included": true, "bare_ionisation_energy_eV": 5.07, "bare_electron_affinity_eV": 3.51}, "film": {"formula": "La2TiO5", "space_group": "Pnma", "lattice_lengths_A": [10.996, 3.919, 11.378], "face": "(001)", "cells_in_the_ending": 1, "outer_planes_before_relaxing": "O, La at 0.3 Å, TiO₂ at 1.0 Å, O at 1.5 Å", "on_the_relaxed_bare_face": "each element's outermost atom lies at a depth of 0.0 Å for O, 0.2 Å for La and 1.0 Å for Ti", "note": "The lattice lengths are the unstrained crystal's, and the bare levels the strained film's.", "hse06_gap_eV": 5.09, "r2scan_rvv10_gap_without_spin_orbit_coupling_eV": 3.82, "spin_orbit_coupling_included": true, "bare_ionisation_energy_eV": 6.09, "bare_electron_affinity_eV": 1.0}, "fit": "2 cells of La₂TiO₅(001) on 3 of AlSb(110), with [010] along [1-1-2], in 80.6 Å² and 194 atoms; the film is strained by −2.9% and −3.7% in the plane and +4.2% along its normal", "values": {"valence_offset_eV": -2.54, "conduction_offset_eV": 1.0, "work_of_separation_J_per_m2": 0.76, "shortest_distance_across_A": 1.74, "interface_dipole_eV": -1.52, "alignment": "straddling (type I), with the lower conduction edge in AlSb and the higher valence edge in AlSb"}, "standard_errors": {}, "definitions": {"valence_offset_eV": "The film's valence edge less the substrate's.", "conduction_offset_eV": "The film's conduction edge less the substrate's.", "work_of_separation_J_per_m2": "The energy to part the interface into two relaxed slabs, with the film still strained.", "shortest_distance_across_A": "The shortest distance between an atom of the substrate and one of the film.", "interface_dipole_eV": "How far joining raises the film's levels against the substrate's, from where a common vacuum level puts them."}, "search": ["the learned potential PET-MAD, with D3's dispersion, relaxed 96 placings of 3 pairs of endings, and has a work of separation of 0.81 J/m² for this one", "AlSb ends, before relaxing and in one cell of its face, in AlSb, AlSb at 2.2 Å", "La₂TiO₅ ends, before relaxing and in one cell of its face, in O, La at 0.3 Å, TiO₂ at 1.0 Å, O at 1.5 Å"], "other_endings": ["in the same DFT with La₂TiO₅ ending in O, La at 0.5 Å, O at 0.8 Å, TiO at 2.6 Å (the cut goes through a plane of TiO₂, and leaves it partly filled, with O), which ranks 0.14 J/m² behind: valence offset −2.62 eV, conduction offset +0.92 eV, dipole −2.57 eV and work of separation 0.75 J/m², with a bare ionisation energy of 5.12 eV for La₂TiO₅ and O–Al nearest across (its joined cell's furthest atom, of O, moved 2.38 Å; less sure, for a rearranged joined cell and a rearranged bare slab)", "in the same DFT with La₂TiO₅ ending in La, O at 0.3 Å, TiO₂ at 2.0 Å, O at 2.6 Å, which ranks 0.33 J/m² behind: valence offset −2.07 eV, conduction offset +1.47 eV, dipole −1.62 eV and work of separation 0.63 J/m², with a bare ionisation energy of 5.52 eV for La₂TiO₅ and O–Al nearest across (its joined cell's furthest atom, of O, moved 2.24 Å; less sure, for a rearranged joined cell and a rearranged bare slab)"], "bonding": "shortest distance across 1.74 Å (O–Al, the film's atom first); contacts within 1.17 times their covalent radii and 0.7 Å of both atoms' shortest: O–Al 1.2 per nm² at 1.74 Å, O–Sb 1.2 per nm² at 2.03 Å, Ti–Al 1.2 per nm² at 2.80 Å, Ti–Sb 1.2 per nm² at 3.06 Å, La–Sb 1.2 per nm² at 3.30 Å, La–Al 1.2 per nm² at 3.59 Å", "structure": {"cell_A": [[4.359, 6.165, 0.0], [-8.719, 6.165, 0.0], [0.0, 0.0, 60.48]], "symbols": "Al Sb Al Sb Al Sb Al Sb Al Sb Al Sb Al Sb Al Sb Al Sb Al Sb Al Sb Al Sb Al Sb Al Sb Al Sb Al Sb Al Sb Al Sb Al Sb Al Sb Al Sb Al Sb Al Sb Al Sb Al Sb Al Sb Al Sb Al Sb Al Sb Al Sb Al Sb Al Sb Al Sb O La O O Ti O La O O La O Ti O O La O O La O O Ti O La O O La O Ti O O La O O La O O Ti O La O O La O Ti O O La O O La O O Ti O La O O La O Ti O O La O O La O O Ti O La O O La O Ti O O La O O La O O Ti O La O O La O Ti O O La O O La O O Ti O La O O La O Ti O O La O O La O O Ti O La O O La O Ti O O La O", "substrate_atoms": 66, "positions_from_the_learned_potential_A": [[-4.37, 6.65, 7.74], [-2.18, 7.9, 6.93], [-2.18, 9.22, 9.26], [-4.36, 10.77, 9.4], [-4.36, 6.19, 11.56], [-2.18, 7.74, 11.51], [-2.18, 9.25, 13.72], [-4.36, 10.79, 13.72], [-4.36, 6.17, 15.9], [-2.18, 7.71, 15.9], [-2.18, 9.25, 18.08], [-4.36, 10.79, 18.08], [-4.36, 6.17, 20.26], [-2.18, 7.71, 20.26], [-2.18, 9.25, 22.44], [-4.36, 10.79, 22.44], [-4.35, 6.16, 24.58], [-2.2, 7.72, 24.63], [-2.22, 9.2, 26.84], [-4.36, 10.8, 26.83], [-4.26, 6.57, 28.28], [-2.07, 7.77, 29.13], [-0.01, 0.49, 7.74], [-6.54, 7.9, 6.93], [-6.54, 9.22, 9.26], [0.0, 4.61, 9.4], [-0.0, 0.02, 11.56], [-6.54, 7.74, 11.51], [-6.54, 9.25, 13.72], [0.0, 4.62, 13.72], [0.0, 0.0, 15.9], [-6.54, 7.71, 15.9], [-6.54, 9.25, 18.08], [0.0, 4.62, 18.08], [-8.72, 6.17, 20.26], [-6.54, 7.71, 20.26], [2.18, 3.08, 22.44], [0.0, 4.62, 22.44], [4.35, 6.15, 24.61], [-6.54, 7.68, 24.63], [2.16, 3.2, 26.66], [-0.04, 4.63, 26.68], [4.08, 6.06, 29.05], [-6.71, 7.68, 28.75], [-0.01, 6.65, 7.74], [-2.18, 1.73, 6.93], [-2.18, 3.06, 9.26], [-4.36, 4.61, 9.4], [-0.0, 6.19, 11.56], [-2.18, 1.57, 11.51], [-2.18, 3.08, 13.72], [-4.36, 4.62, 13.72], [0.0, 6.17, 15.9], [-2.18, 1.54, 15.9], [-2.18, 3.08, 18.08], [-4.36, 4.62, 18.08], [0.0, 6.17, 20.26], [-2.18, 1.54, 20.26], [-2.18, 3.08, 22.44], [-4.36, 4.62, 22.44], [-0.01, 6.22, 24.54], [-2.17, 1.54, 24.63], [-2.16, 3.03, 26.82], [-4.36, 4.52, 26.72], [0.12, 6.6, 28.34], [-2.16, 1.77, 29.16], [-3.05, 3.38, 53.55], [-3.07, 5.7, 53.38], [-5.29, 4.96, 52.66], [-7.95, 6.84, 53.03], [1.62, 2.39, 52.57], [0.28, 3.34, 52.02], [-2.05, 2.67, 51.54], [-2.13, 5.04, 51.34], [-6.36, 8.03, 51.03], [-6.2, 5.61, 50.76], [-4.2, 6.5, 49.78], [-2.77, 5.49, 49.57], [-3.42, 3.64, 49.58], [-1.02, 1.94, 49.38], [1.22, 2.68, 48.88], [-7.35, 6.42, 48.57], [-2.42, 5.24, 47.76], [-2.25, 2.82, 47.47], [-0.02, 3.55, 46.95], [-6.4, 8.06, 46.73], [-7.05, 6.21, 46.7], [-5.64, 5.27, 46.25], [-3.44, 5.98, 45.58], [-3.38, 3.61, 45.44], [-7.74, 6.7, 44.97], [0.92, 2.9, 44.84], [-1.29, 2.18, 44.16], [-2.69, 3.12, 43.71], [-2.04, 4.98, 43.68], [-4.38, 6.64, 43.47], [-6.61, 5.9, 42.94], [-6.78, 8.33, 42.65], [-2.94, 3.3, 41.83], [-3.11, 5.73, 41.54], [-5.34, 4.98, 41.01], [-7.68, 6.65, 40.81], [-7.03, 8.5, 40.78], [0.29, 3.27, 40.31], [-1.92, 2.56, 39.65], [-1.98, 4.93, 39.51], [-6.33, 8.01, 39.04], [-6.27, 5.64, 38.91], [-4.07, 6.36, 38.24], [-2.67, 5.42, 37.78], [-3.32, 3.56, 37.76], [-0.98, 1.9, 37.54], [1.25, 2.64, 37.02], [-7.3, 6.38, 36.72], [-2.38, 5.2, 35.93], [-2.21, 2.79, 35.59], [0.06, 3.5, 35.08], [-6.25, 7.95, 34.86], [-7.02, 6.14, 34.9], [-5.66, 5.05, 34.62], [-3.61, 6.09, 34.0], [-3.35, 3.75, 33.47], [-7.66, 6.61, 33.11], [1.01, 2.83, 32.98], [-1.29, 2.16, 32.63], [-2.59, 3.11, 31.92], [-1.73, 4.71, 31.41], [-4.49, 6.77, 31.99], [-6.43, 5.74, 31.31], [-6.72, 8.3, 30.72], [-0.87, 6.46, 53.55], [-0.89, 8.78, 53.38], [-3.11, 8.04, 52.66], [-5.77, 9.92, 53.03], [3.8, 5.47, 52.57], [2.46, 6.42, 52.02], [0.13, 5.75, 51.54], [0.05, 8.12, 51.34], [-4.18, 11.11, 51.03], [-4.02, 8.69, 50.76], [-2.02, 9.59, 49.78], [-0.59, 8.57, 49.57], [-1.24, 6.72, 49.58], [1.16, 5.03, 49.38], [3.4, 5.76, 48.88], [-5.17, 9.5, 48.57], [-0.24, 8.33, 47.76], [-0.07, 5.9, 47.47], [2.16, 6.63, 46.95], [-4.22, 11.14, 46.73], [-4.87, 9.29, 46.7], [-3.46, 8.35, 46.25], [-1.26, 9.06, 45.58], [-1.2, 6.69, 45.44], [-5.56, 9.78, 44.97], [3.1, 5.98, 44.84], [0.89, 5.26, 44.16], [-0.51, 6.21, 43.71], [0.14, 8.06, 43.68], [-2.2, 9.72, 43.47], [-4.43, 8.98, 42.94], [-4.6, 11.41, 42.65], [-0.76, 6.38, 41.83], [-0.93, 8.81, 41.54], [-3.16, 8.07, 41.01], [-5.5, 9.73, 40.81], [-4.85, 11.59, 40.78], [2.47, 6.36, 40.31], [0.26, 5.64, 39.65], [0.2, 8.01, 39.51], [-4.15, 11.09, 39.04], [-4.09, 8.72, 38.91], [-1.89, 9.44, 38.24], [-0.49, 8.5, 37.78], [-1.14, 6.65, 37.76], [1.2, 4.98, 37.54], [3.43, 5.73, 37.02], [-5.12, 9.46, 36.72], [-0.17, 8.28, 35.9], [-0.04, 5.85, 35.65], [2.16, 6.6, 35.07], [-4.25, 11.16, 34.9], [-4.78, 9.27, 34.9], [-3.3, 8.33, 34.75], [-1.17, 8.94, 33.72], [-1.28, 6.51, 33.53], [-5.44, 9.72, 33.1], [3.13, 5.94, 33.0], [0.9, 5.2, 32.38], [-0.52, 6.13, 31.93], [0.24, 7.92, 31.82], [-2.43, 9.81, 32.03], [-4.37, 8.95, 31.12], [-4.42, 11.43, 30.59]], "relaxed_positions_A": [[-4.37, 6.65, 7.74], [-2.18, 7.9, 6.93], [-2.18, 9.22, 9.26], [-4.36, 10.77, 9.4], [-4.36, 6.19, 11.56], [-2.18, 7.74, 11.51], [-2.18, 9.25, 13.72], [-4.36, 10.79, 13.72], [-4.36, 6.17, 15.9], [-2.18, 7.71, 15.9], [-2.18, 9.25, 18.08], [-4.36, 10.79, 18.08], [-4.36, 6.17, 20.26], [-2.18, 7.71, 20.26], [-2.18, 9.25, 22.44], [-4.36, 10.79, 22.44], [-4.35, 6.17, 24.59], [-2.18, 7.72, 24.59], [-2.26, 9.25, 26.76], [-4.41, 10.82, 26.82], [-4.15, 6.6, 28.29], [-2.0, 7.86, 28.97], [-0.01, 0.49, 7.74], [-6.54, 7.9, 6.93], [-6.54, 9.22, 9.26], [0.0, 4.61, 9.4], [-0.0, 0.02, 11.56], [-6.54, 7.74, 11.51], [-6.54, 9.25, 13.72], [0.0, 4.62, 13.72], [0.0, 0.0, 15.9], [-6.54, 7.71, 15.9], [-6.54, 9.25, 18.08], [0.0, 4.62, 18.08], [-8.72, 6.17, 20.26], [-6.54, 7.71, 20.26], [2.18, 3.08, 22.44], [0.0, 4.62, 22.44], [4.32, 6.17, 24.62], [-6.55, 7.69, 24.64], [2.08, 3.23, 26.7], [-0.03, 4.79, 26.87], [4.02, 6.04, 29.12], [-6.72, 7.58, 28.75], [-0.01, 6.65, 7.74], [-2.18, 1.73, 6.93], [-2.18, 3.06, 9.26], [-4.36, 4.61, 9.4], [-0.0, 6.19, 11.56], [-2.18, 1.57, 11.51], [-2.18, 3.08, 13.72], [-4.36, 4.62, 13.72], [0.0, 6.17, 15.9], [-2.18, 1.54, 15.9], [-2.18, 3.08, 18.08], [-4.36, 4.62, 18.08], [0.0, 6.17, 20.26], [-2.18, 1.54, 20.26], [-2.18, 3.08, 22.44], [-4.36, 4.62, 22.44], [0.01, 6.18, 24.62], [-2.18, 1.58, 24.63], [-2.07, 3.07, 26.86], [-4.34, 4.53, 26.71], [0.14, 6.2, 29.21], [-2.15, 1.79, 29.15], [-2.97, 3.18, 53.57], [-2.99, 5.5, 53.41], [-5.21, 4.76, 52.69], [-7.87, 6.64, 53.06], [1.7, 2.19, 52.6], [0.36, 3.14, 52.05], [-1.96, 2.47, 51.57], [-2.05, 4.84, 51.36], [-6.28, 7.83, 51.05], [-6.12, 5.41, 50.79], [-4.12, 6.3, 49.8], [-2.69, 5.29, 49.6], [-3.33, 3.44, 49.6], [-0.94, 1.75, 49.41], [1.3, 2.48, 48.9], [-7.27, 6.22, 48.59], [-2.34, 5.05, 47.79], [-2.17, 2.62, 47.5], [0.06, 3.35, 46.98], [-6.32, 7.86, 46.76], [-6.97, 6.01, 46.73], [-5.56, 5.07, 46.27], [-3.36, 5.78, 45.6], [-3.3, 3.41, 45.47], [-7.66, 6.5, 45.0], [1.0, 2.7, 44.86], [-1.21, 1.98, 44.18], [-2.61, 2.93, 43.73], [-1.96, 4.78, 43.7], [-4.3, 6.44, 43.49], [-6.53, 5.7, 42.97], [-6.7, 8.13, 42.68], [-2.86, 3.1, 41.86], [-3.03, 5.53, 41.56], [-5.26, 4.79, 41.04], [-7.6, 6.45, 40.83], [-6.95, 8.31, 40.8], [0.37, 3.08, 40.34], [-1.84, 2.36, 39.68], [-1.9, 4.73, 39.54], [-6.25, 7.81, 39.07], [-6.19, 5.44, 38.93], [-3.99, 6.16, 38.27], [-2.59, 5.22, 37.81], [-3.24, 3.37, 37.78], [-0.9, 1.7, 37.57], [1.33, 2.45, 37.05], [-7.22, 6.18, 36.75], [-2.31, 5.01, 35.95], [-2.13, 2.59, 35.59], [0.13, 3.31, 35.13], [-6.22, 7.78, 34.89], [-6.92, 5.95, 34.92], [-5.53, 4.91, 34.64], [-3.45, 5.85, 33.88], [-3.29, 3.51, 33.57], [-7.56, 6.41, 33.12], [1.06, 2.63, 33.01], [-1.23, 1.92, 32.76], [-2.55, 2.83, 31.99], [-1.72, 4.54, 31.62], [-4.43, 6.58, 31.9], [-6.39, 5.57, 31.29], [-6.67, 8.17, 30.69], [-0.79, 6.27, 53.57], [-0.81, 8.58, 53.41], [-3.03, 7.84, 52.69], [-5.69, 9.73, 53.06], [3.88, 5.27, 52.6], [2.54, 6.22, 52.05], [0.21, 5.55, 51.57], [0.13, 7.93, 51.36], [-4.1, 10.92, 51.05], [-3.94, 8.49, 50.79], [-1.94, 9.39, 49.8], [-0.51, 8.37, 49.6], [-1.16, 6.52, 49.6], [1.24, 4.83, 49.41], [3.48, 5.56, 48.9], [-5.09, 9.3, 48.59], [-0.16, 8.13, 47.79], [0.01, 5.7, 47.5], [2.24, 6.43, 46.98], [-4.14, 10.94, 46.76], [-4.79, 9.09, 46.73], [-3.38, 8.15, 46.27], [-1.18, 8.87, 45.6], [-1.12, 6.5, 45.47], [-5.48, 9.58, 45.0], [3.18, 5.79, 44.86], [0.97, 5.07, 44.18], [-0.43, 6.01, 43.73], [0.22, 7.86, 43.7], [-2.12, 9.52, 43.49], [-4.35, 8.78, 42.97], [-4.52, 11.21, 42.68], [-0.68, 6.18, 41.86], [-0.85, 8.61, 41.56], [-3.08, 7.87, 41.04], [-5.42, 9.53, 40.83], [-4.77, 11.39, 40.8], [2.55, 6.16, 40.34], [0.34, 5.44, 39.68], [0.28, 7.81, 39.54], [-4.07, 10.89, 39.07], [-4.01, 8.52, 38.93], [-1.81, 9.24, 38.27], [-0.41, 8.3, 37.81], [-1.06, 6.45, 37.78], [1.28, 4.78, 37.57], [3.51, 5.53, 37.05], [-5.04, 9.26, 36.75], [-0.1, 8.09, 35.94], [0.03, 5.67, 35.61], [2.26, 6.39, 35.13], [-4.14, 10.94, 34.92], [-4.71, 9.06, 34.92], [-3.27, 8.09, 34.73], [-1.13, 8.78, 33.76], [-1.21, 6.43, 33.56], [-5.38, 9.51, 33.13], [3.21, 5.72, 33.04], [0.98, 4.97, 32.58], [-0.41, 5.84, 31.93], [0.37, 7.77, 31.87], [-2.4, 9.67, 32.06], [-4.31, 8.78, 31.14], [-4.43, 11.32, 30.59]], "largest_force_eV_per_A": 0.038}, "notes_on_the_results": {"warnings": ["In the slab of La₂TiO₅, the elements' potentials have shifted from the bulk's by amounts that differ by 0.29 eV, and their mean places its edges."]}, "run_times": ["structure search with the learned potential PET-MAD and D3 (194 atoms): 917 s on 16 vCPUs (AMD EPYC).", "r²SCAN+rVV10 potentials and edges of a bulk crystal in our DFT code, 2 runs (2 to 32 atoms): 8 to 9 s each on 16 vCPUs (AMD EPYC).", "HSE06 band edges of a bulk crystal in our DFT code (2 atoms): 15 s on 16 vCPUs (AMD EPYC).", "HSE06 band edges of a bulk crystal in our DFT code (32 atoms): 17 s on 60 vCPUs (AMD EPYC).", "r²SCAN+rVV10 relaxation of a slab in our DFT code, 11 runs (66 to 194 atoms): 82 to 3,881 s each on 16 vCPUs (AMD EPYC, Intel Xeon).", "r²SCAN+rVV10 single point of a slab in our DFT code, 7 runs (66 to 194 atoms): 29 to 710 s each on 16 vCPUs (AMD EPYC)."]}